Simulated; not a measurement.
{"formula": "RaReO4", "space_group": "I4_1/a", "property": "effective masses", "method": {"name": "r²SCAN without spin–orbit coupling or phonons, as the bare bands' conductivity masses, averaged over each edge's carriers at 300 K", "program": "The DFT code and BoltzTraP2 26.3.1"}, "notes": ["A carrier's mass is the harmonic mean over directions.", "The distance to the next band is the least at one k-point, among the states within 0.1 eV of the edge.", "The masses are averaged over magnetic domains.", "Spin–orbit coupling on its heavy atoms can change the masses markedly.", "The moments are held in their order, which a real crystal may have lost at 300 K. Another order, even of nearly the same energy, can halve or double a heavy mass.", "Values are capped at 50 mₑ. A heavier mass is only rough, and the interpolation's noise can make it far too light.", "The remaining notes are on the crystal's structure and ground state.", "Nearly all the compounds of Ra from which the hull is built are copies of like elements' compounds, so a missing competing phase is likelier than usual.", "The magnetic orders were compared without spin–orbit coupling, which is strong on Re, and can change which is lowest.", "r²SCAN can choose the wrong magnetic order, or give one to a crystal that really has none."], "caution": "Some of these results are doubtful; see the notes after them.", "structure": {"origin_choice": 2, "cell": {"a": 5.792, "c": 12.955}, "sites": [["Ra", "4a", 0, 0.25, 0.125], ["Re", "4b", 0, 0.25, 0.625], ["O", "16f", 0.1056, -0.0007, 0.3099]], "relaxed_in": "r²SCAN", "starting_structure": "a guess, made by putting other elements into another crystal's structure, with its cell estimated from like compounds, by learned potentials and a fit to DFT's volumes"}, "values": {"electron_mass_mₑ": 5.1, "electron_masses_by_direction_mₑ": {"in the ab plane": 3.7, "along c": 18}, "electron_density_of_states_mass_mₑ": 6.1, "effective_density_of_conduction_states_at_300_K_per_cm3": 3.8e+20, "distance_to_the_next_conduction_band_of_its_spin_eV": 0.02, "hole_mass_mₑ": 19, "hole_masses_by_direction_mₑ": {"in the ab plane": 14, "along c": "over 50"}, "hole_density_of_states_mass_mₑ": 18, "effective_density_of_valence_states_at_300_K_per_cm3": 1.8e+21, "distance_to_the_next_valence_band_of_its_spin_eV": 0.0}, "ground_state": {"method": "r²SCAN", "program": "dft", "energy_above_hull_meV_per_atom": 0, "magnetic_order": "antiferromagnetic"}, "notes_on_the_results": {"notes": ["Holes: 14.5 mₑ in the ab plane and 54 along c, with a harmonic mean of 19.2. Their density-of-states mass, with all bands and valleys, is 17.5 mₑ. At the edge's own wavevector, the next band of its spin lies 0.06 eV lower. Among the states within 0.1 eV of the edge, that vertical distance falls to zero.", "The gap of these bands, 0.96 eV, is well under HSE06's, 2.10, so their edges may be other states than the real ones, or have other shapes.", "The magnetic cell is twice as large as the crystal's primitive cell. That folds the bands, so the next band can be the same one, brought from another wavevector.", "A check of the slopes at some points suggests that the interpolation makes the holes about 9% too heavy.", "The remaining notes are on the crystal's structure and ground state.", "Without a U, the gap in r²SCAN of a compound with moments on an open d shell can be several times too narrow."], "on_the_method": {"known_error": "We have no test on magnets or on bands as narrow as its electrons' and holes', whose masses depend strongly on the functional, and whose real carriers often hop as small polarons."}}, "run_times": {"this_property": ["r²SCAN single point with band energies, 6 runs (24 atoms, 128 k-points, spin-polarised): from 38 s (bands at 2 k-points) to 7.5 min (bands at 320 k-points) on 16 vCPUs (Intel Xeon), summing to 20 min.", "BoltzTraP2, band interpolation and Boltzmann transport (24 atoms, 14 bands, 367 irreducible k-points): 7 s on 4 vCPUs (Intel Xeon).", "Together these used 5.3 vCPU-hours."]}}